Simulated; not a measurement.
{"material": "Fm-3m CaS(100) on Fd-3m C(100)", "family": "junctions of semiconductors and insulators", "design": {"substrate": "C", "film": "CaS", "fit": 1}, "method": "One abrupt interface between two stoichiometric slabs in vacuum, at 0 K, with the film strained to the substrate. Indices are on the axes of each space group's standard setting. Each crystal was relaxed beforehand in r²SCAN+rVV10 in VASP. The learned potential PET-MAD ranked its faces and endings, and with D3 chose the arrangement, and but for magnetic metals and some other magnets set the film's thinning and inner displacements and each slab's far face, which DFT holds as they are. r²SCAN+rVV10 in our DFT code (PAW, 480 eV, dipole correction) relaxed up to 6 Å on each side of the interface, and the same atoms of each slab alone, for up to three pairs of endings. The values are those of the pair with the highest work of separation less the cost of its two cuts, which is the potential's less what the bare slabs gain in DFT. A bare slab of diamond, Si, Ge or SiC is then run again, as a single point, from parallel and opposed spins on its atoms that lack a fourth neighbour. If that lowers it by over 0.02 J/m², the joined cell is run from the same start. The bare slab is also started with 2 µB on any atom that has only two neighbours, and relaxed from that. A cell that spin lowers by over 0.005 J/m², and leaves with a force of over 0.3 eV/Å, is relaxed again with it, and each cell's lowest state counts. That is done for the first pair of endings, and for any other that trails it by less than the first's bare slabs gain plus 0.15 J/m², and their ranking then counts each joined cell's gain too. Band edges are those of the unstrained bulk crystals in HSE06, plus any spin–orbit shift, lined up by the atoms' potentials in each slab's middle, and followed to the interface along any field there.", "check_against_measurements": {"summary": "The valence offsets were compared with published measurements on 103 pairs, whatever face was measured, and the conduction offsets on 40, many of them derived from measured gaps. They were 0.91 and 0.93 eV off (root mean square). Half of the valence offsets were within 0.38 eV, but 19 missed by over 1 eV, and the worst by 3.9 eV. Sorted afterwards, those with a face that is said to be made neutral by a partly filled plane, or with a warning of a field, did no better than predicting no change, and those with a gap of over 6 eV were about 1.2 eV off. The work and the dipole are unchecked. About a fifth of the library was added after this comparison: most of its magnets, ordered alloys and semimetals, every crystal of over 24 atoms, and those with Pr, Nd or a noble gas.", "properties": {"valence offset": {"bar": "missed, with a mean error in a change of 0.92 eV, against a bar of 0.35 and 1.76 for predicting no change", "least_change_taken_as_resolved": "0.95 eV"}, "conduction offset": {"bar": "missed, with a mean error in a change of 0.70 eV, against a bar of 0.35 and 1.42 for predicting no change", "least_change_taken_as_resolved": "0.95 eV"}}}, "known_limit": "Our DFT code often warns that a k-mesh, which is shifted off Γ, lacks the crystal's symmetry. For 107 bulk crystals with that warning, the HSE06 gaps were within 0.1 eV of VASP's. Its effect on the slabs is untested.", "warnings": ["Nothing tests how far the two crystals would react in time, or whether this interface could be grown. Other faces, endings or oxygen contents can give very different values."], "caution": "Some of these results are doubtful; see the notes after them.", "substrate": {"formula": "C", "space_group": "Fd-3m", "lattice_lengths_A": [3.559, 3.559, 3.559], "face": "(100)", "cells_in_the_ending": 1, "outer_planes_before_relaxing": "C, C at 0.9 Å, C at 1.8 Å, C at 2.7 Å", "hse06_gap_eV": 5.3, "r2scan_rvv10_gap_without_spin_orbit_coupling_eV": 4.34, "spin_orbit_coupling_included": false, "bare_ionisation_energy_eV": null, "bare_electron_affinity_eV": null}, "film": {"formula": "CaS", "space_group": "Fm-3m", "lattice_lengths_A": [5.684, 5.684, 5.684], "face": "(100)", "cells_in_the_ending": 1, "outer_planes_before_relaxing": "CaS, CaS at 2.8 Å", "on_the_relaxed_bare_face": "each element's outermost atom lies at a depth of 0.0 Å for S and 0.1 Å for Ca", "note": "The lattice lengths are the unstrained crystal's, and the bare levels the strained film's.", "hse06_gap_eV": 3.39, "r2scan_rvv10_gap_without_spin_orbit_coupling_eV": 2.75, "spin_orbit_coupling_included": false, "bare_ionisation_energy_eV": 5.41, "bare_electron_affinity_eV": 2.02}, "fit": "2 cells of CaS(100) on 5 of C(100), with [010] along [01-3], in 31.7 Å² and 118 atoms; the film is strained by −1.0% and −1.0% in the plane and +0.6% along its normal", "values": {"valence_offset_eV": -1.08, "conduction_offset_eV": -2.99, "work_of_separation_J_per_m2": null, "shortest_distance_across_A": 1.83, "interface_dipole_eV": null, "alignment": "staggered (type II), with the lower conduction edge in CaS and the higher valence edge in C"}, "standard_errors": {}, "definitions": {"valence_offset_eV": "The film's valence edge less the substrate's.", "conduction_offset_eV": "The film's conduction edge less the substrate's.", "work_of_separation_J_per_m2": "The energy to part the interface into two relaxed slabs, with the film still strained.", "shortest_distance_across_A": "The shortest distance between an atom of the substrate and one of the film.", "interface_dipole_eV": "How far joining raises the film's levels against the substrate's, from where a common vacuum level puts them."}, "search": ["C ends, before relaxing and in one cell of its face, in C, C at 0.9 Å, C at 1.8 Å, C at 2.7 Å", "CaS ends, before relaxing and in one cell of its face, in CaS, CaS at 2.8 Å", "the far face of C, away from the interface, is capped with hydrogen, which the count of atoms includes"], "other_endings": [], "bonding": "shortest distance across 1.83 Å (S–C, the film's atom first); contacts within 1.17 times their covalent radii and 0.7 Å of both atoms' shortest: S–C 3.2 per nm² at 1.83 Å, Ca–C 12.6 per nm² at 2.57–2.92 Å", "structure": {"cell_A": [[2.516, 5.033, 0.0], [-5.033, 2.516, 0.0], [0.0, 0.0, 48.0]], "symbols": "C C C C C C C C C C C C C C C C H H C C C C C C C C C C C C C C C C H H C C C C C C C C C C C C C C C C H H C C C C C C C C C C C C C C C C H H C C C C C C C C C C C C C C C C H H Ca S Ca S Ca S Ca S Ca S Ca S Ca S Ca S Ca S Ca S Ca S Ca S Ca S Ca S", "substrate_atoms": 90, "positions_from_the_learned_potential_A": [[-2.37, 3.78, 8.11], [-2.52, 2.52, 8.94], [-1.26, 2.52, 9.84], [-1.26, 3.77, 10.73], [-2.52, 3.77, 11.61], [-2.52, 2.52, 12.5], [-1.26, 2.52, 13.39], [-1.26, 3.77, 14.28], [-2.52, 3.77, 15.17], [-2.52, 2.52, 16.06], [-1.26, 2.52, 16.95], [-1.26, 3.77, 17.83], [-2.52, 3.8, 18.69], [-2.52, 2.52, 19.49], [-1.35, 2.52, 20.52], [-1.79, 3.78, 21.19], [-2.76, 3.78, 7.09], [-1.36, 3.77, 7.86], [-2.37, 6.29, 8.11], [-2.52, 5.03, 8.94], [-1.26, 5.03, 9.84], [-1.26, 6.29, 10.73], [-2.52, 6.29, 11.61], [-2.52, 5.03, 12.5], [-1.26, 5.03, 13.39], [-1.26, 6.29, 14.28], [-2.52, 6.29, 15.17], [-2.52, 5.03, 16.06], [-1.26, 5.03, 16.95], [-1.26, 6.29, 17.83], [-2.52, 6.33, 18.73], [-2.51, 5.13, 19.58], [-1.26, 5.03, 20.48], [-0.72, 6.28, 21.17], [-2.76, 6.29, 7.09], [-1.36, 6.29, 7.86], [0.15, 1.26, 8.11], [2.51, 5.03, 8.94], [-3.78, 2.52, 9.84], [-3.77, 3.77, 10.73], [-0.0, 1.26, 11.61], [0.0, 0.0, 12.5], [-3.77, 2.52, 13.39], [-3.77, 3.77, 14.28], [-0.0, 1.26, 15.17], [0.0, 0.0, 16.06], [-3.77, 2.52, 16.95], [-3.78, 3.79, 17.84], [-0.0, 1.26, 18.78], [0.01, 0.02, 19.7], [-3.68, 2.53, 20.51], [-3.23, 3.79, 21.27], [-0.25, 1.26, 7.09], [-3.88, 3.77, 7.86], [0.15, 3.78, 8.11], [-0.01, 2.52, 8.94], [1.26, 2.52, 9.84], [1.26, 3.77, 10.73], [-0.0, 3.77, 11.61], [-0.0, 2.52, 12.5], [1.26, 2.52, 13.39], [1.26, 3.77, 14.28], [-0.0, 3.77, 15.17], [-0.0, 2.52, 16.06], [1.26, 2.52, 16.95], [1.26, 3.77, 17.84], [-0.0, 3.73, 18.73], [-0.01, 2.49, 19.7], [-3.73, 5.07, 20.6], [1.16, 3.78, 21.49], [-0.25, 3.78, 7.09], [1.15, 3.77, 7.86], [-2.37, 1.26, 8.11], [-0.01, 5.03, 8.94], [1.26, 5.03, 9.84], [-1.26, 1.26, 10.73], [-0.0, 6.29, 11.61], [-0.0, 5.03, 12.5], [1.26, 5.03, 13.39], [-1.26, 1.26, 14.28], [-0.0, 6.29, 15.17], [-0.0, 5.03, 16.06], [1.26, 5.03, 16.95], [-1.25, 1.25, 17.84], [-0.0, 6.27, 18.69], [-0.01, 4.93, 19.58], [1.21, 5.0, 20.59], [-1.84, 1.25, 21.19], [-0.25, 6.29, 7.09], [-1.36, 1.26, 7.86], [-0.36, 4.97, 40.83], [-2.87, 6.22, 40.91], [-2.87, 6.23, 38.06], [-0.36, 4.97, 38.02], [-0.36, 4.97, 35.19], [-2.88, 6.23, 35.19], [-2.88, 6.23, 32.33], [-0.36, 4.97, 32.33], [-0.36, 4.97, 29.47], [-2.88, 6.23, 29.47], [-2.89, 6.24, 26.7], [-0.38, 4.98, 26.56], [-0.35, 4.9, 23.49], [-2.9, 6.31, 23.06], [-4.13, 3.71, 40.83], [-1.61, 2.45, 40.91], [-1.62, 2.45, 38.06], [-4.13, 3.71, 38.02], [-4.13, 3.71, 35.19], [-1.62, 2.45, 35.19], [-1.62, 2.45, 32.33], [-4.13, 3.71, 32.33], [-4.13, 3.71, 29.47], [-1.62, 2.45, 29.47], [-1.61, 2.45, 26.65], [-4.12, 3.7, 26.6], [-4.08, 3.73, 23.71], [-1.55, 2.41, 24.01]], "relaxed_positions_A": [[-2.37, 3.78, 8.11], [-2.52, 2.52, 8.94], [-1.26, 2.52, 9.84], [-1.26, 3.77, 10.73], [-2.52, 3.77, 11.61], [-2.52, 2.52, 12.5], [-1.26, 2.52, 13.39], [-1.26, 3.77, 14.28], [-2.52, 3.77, 15.17], [-2.52, 2.52, 16.06], [-1.26, 2.52, 16.95], [-1.26, 3.77, 17.83], [-2.52, 3.81, 18.69], [-2.52, 2.52, 19.5], [-1.35, 2.51, 20.52], [-1.78, 3.78, 21.2], [-2.76, 3.78, 7.09], [-1.36, 3.77, 7.86], [-2.37, 6.29, 8.11], [-2.52, 5.03, 8.94], [-1.26, 5.03, 9.84], [-1.26, 6.29, 10.73], [-2.52, 6.29, 11.61], [-2.52, 5.03, 12.5], [-1.26, 5.03, 13.39], [-1.26, 6.29, 14.28], [-2.52, 6.29, 15.17], [-2.52, 5.03, 16.06], [-1.26, 5.03, 16.95], [-1.26, 6.29, 17.83], [-2.51, 6.33, 18.74], [-2.52, 5.12, 19.6], [-1.26, 5.03, 20.5], [-0.72, 6.28, 21.2], [-2.76, 6.29, 7.09], [-1.36, 6.29, 7.86], [0.15, 1.26, 8.11], [2.51, 5.03, 8.94], [-3.78, 2.52, 9.84], [-3.77, 3.77, 10.73], [-0.0, 1.26, 11.61], [0.0, 0.0, 12.5], [-3.77, 2.52, 13.39], [-3.77, 3.77, 14.28], [0.0, 1.26, 15.17], [0.0, 0.0, 16.06], [-3.77, 2.52, 16.95], [-3.78, 3.79, 17.84], [0.0, 1.26, 18.79], [0.01, 0.02, 19.71], [-3.68, 2.53, 20.53], [-3.22, 3.79, 21.3], [-0.25, 1.26, 7.09], [-3.88, 3.77, 7.86], [0.15, 3.78, 8.11], [-0.01, 2.52, 8.94], [1.26, 2.52, 9.84], [1.26, 3.77, 10.73], [-0.0, 3.77, 11.61], [0.0, 2.52, 12.5], [1.26, 2.52, 13.39], [1.26, 3.77, 14.28], [0.0, 3.77, 15.17], [0.0, 2.52, 16.06], [1.26, 2.52, 16.95], [1.26, 3.77, 17.84], [-0.0, 3.73, 18.74], [-0.01, 2.49, 19.71], [-3.72, 5.06, 20.61], [1.16, 3.78, 21.49], [-0.25, 3.78, 7.09], [1.15, 3.77, 7.86], [-2.37, 1.26, 8.11], [-0.01, 5.03, 8.94], [1.26, 5.03, 9.84], [-1.26, 1.26, 10.73], [-0.0, 6.29, 11.61], [0.0, 5.03, 12.5], [1.26, 5.03, 13.39], [-1.26, 1.26, 14.28], [0.0, 6.29, 15.17], [0.0, 5.03, 16.06], [1.26, 5.03, 16.95], [-1.25, 1.25, 17.85], [-0.0, 6.27, 18.69], [-0.01, 4.94, 19.59], [1.21, 4.99, 20.6], [-1.85, 1.25, 21.19], [-0.25, 6.29, 7.09], [-1.36, 1.26, 7.86], [-0.42, 4.96, 40.83], [-2.94, 6.22, 40.91], [-2.94, 6.22, 38.06], [-0.43, 4.96, 38.03], [-0.43, 4.96, 35.19], [-2.94, 6.22, 35.19], [-2.94, 6.22, 32.34], [-0.43, 4.96, 32.34], [-0.43, 4.96, 29.48], [-2.94, 6.22, 29.48], [-2.97, 6.23, 26.68], [-0.45, 4.97, 26.59], [-0.43, 4.93, 23.52], [-2.98, 6.32, 23.08], [-4.2, 3.7, 40.83], [-1.68, 2.44, 40.91], [-1.68, 2.44, 38.06], [-4.2, 3.7, 38.03], [-4.2, 3.7, 35.19], [-1.69, 2.44, 35.19], [-1.69, 2.44, 32.34], [-4.2, 3.7, 32.34], [-4.2, 3.7, 29.48], [-1.69, 2.44, 29.48], [-1.68, 2.44, 26.65], [-4.19, 3.69, 26.61], [-4.14, 3.72, 23.7], [-1.6, 2.42, 24.01]], "largest_force_eV_per_A": 0.338}, "spins_of_the_dangling_bonds": ["from a start with parallel spins, and in our DFT code's spheres, the 5 atoms with dangling bonds on C's joining face keep 0.15 to 0.64 µB, of both signs, when it's bare, and 0.02 to 0.11 µB, of both signs, in the joined cell", "spin on the dangling bonds of its joining face lowers C's bare slab by 0.17 J/m², once it's relaxed again", "starting the dangling bonds with spin lowers the joined cell by next to nothing"], "notes_on_the_results": {"warnings": ["Alone, the slab of C has states deep in its gap, as a face that isn't fully reconstructed does. Its bare levels, the dipole and the work may therefore be far from a real surface's, and so may the line-up where the crystals hardly bond.", "Relaxation hadn't settled in the joined cell (0.34 eV/Å).", "The dangling bonds' spins were started only in the collinear ways that the method names, on structures that were found without them. r²SCAN often favours magnetism too much, and the real face may have none.", "The bare face of C has an atom with only two neighbours. Such an atom's two spins can lie parallel or paired at nearly the same energy, with quite different levels."], "why_null": "Values of bare_ionisation_energy_eV, bare_electron_affinity_eV, work_of_separation_J_per_m2 and interface_dipole_eV that aren't known to be sound are left out."}, "run_times": ["structure search with the learned potential PET-MAD and D3 (118 atoms): 376 s on 16 vCPUs (AMD EPYC).", "r²SCAN+rVV10 potentials and edges of a bulk crystal in our DFT code, 2 runs (2 atoms): 4 to 7 s each on 16 vCPUs (AMD EPYC).", "HSE06 band edges of a bulk crystal in our DFT code, 2 runs (2 atoms): 4 to 10 s each on 16 vCPUs (AMD EPYC, Intel Xeon).", "r²SCAN+rVV10 relaxation of a slab in our DFT code, 3 runs (28 to 118 atoms): 45 to 818 s each on 16 vCPUs (AMD EPYC, Intel Xeon).", "r²SCAN+rVV10 single point of a slab in our DFT code, 3 runs (28 to 118 atoms): 14 to 81 s each on 16 vCPUs (AMD EPYC).", "r²SCAN+rVV10 single point of a slab, from further starts of its spins, in our DFT code, 6 runs (90 to 118 atoms): 50 to 240 s each on 16 vCPUs (AMD EPYC, Intel Xeon).", "r²SCAN+rVV10 relaxation of a slab, from further starts of its spins, in our DFT code, 4 runs (90 atoms): 336 to 3,930 s each on 16 vCPUs (Intel Xeon).", "HSE06 band edges of C, at listed points and over the zone, in our DFT code (2 atoms): 6 s on 16 vCPUs (AMD EPYC).", "HSE06 band edges of CaS, at listed points and over the zone, in our DFT code (2 atoms): 6 s on 16 vCPUs (Intel Xeon)."]}